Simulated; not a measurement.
{"property": "local vibrational modes of a defect", "host": "monoclinic ZrO₂", "formula": "ZrO2", "defect": "N on a site of O paired with Ti on a site of Zr", "symbol": "N_O–Ti_Zr", "charge": "+4", "space_group_of_the_host": "P2_1/c", "series": ["Local modes of N on a site of O paired with another defect, in monoclinic ZrO₂", "Local modes of N_O–Ti_Zr in monoclinic ZrO₂, by charge", "Local modes of N_O–Ti_Zr(+4) across hosts"], "method": "Every value is calculated by DFT, and not measured, in the plane-wave PAW program VASP 6.6.1, and is in the meta-GGA r²SCAN unless it's under another method's name. The cell has 72 sites, on the lattice of r²SCAN in our DFT code, with one mean-value k-point, a cutoff of 500 eV and the PAW files N_GW_new, O_GW_new, Ti_sv_GW and Zr_sv_GW. Its charge has a uniform background, and its forces no correction for that. Each run began with a rough one in PBEsol, from neutral atoms, whose mismatch in charge can set off a BRMIX warning there. The form and spin that it starts from were the lowest at this charge in HSE06, in a search of many sites, shapes and spins in our DFT code, on an earlier build, in which this charge is stable for some Fermi levels. That leaves out states whose carrier spreads into the host's bands. Such a search misses a lower form in about 4% of cases. r²SCAN relaxed that start, and moved the light atom (N#1) by ±0.02 Å along three axes. The other force constants began as the perfect supercell's in r²SCAN, with guessed springs for new bonds. Those that a local mode needs were then calculated, by further moves along it, until at least 95% of it lay along calculated moves. That analysis is by our own code. To compare methods, the screened hybrid HSE06 and the GGAs PBEsol and RPBE were each set to relax the defect in that cell, and to move it there along the highest of those modes, up to three (only the highest of a degenerate set), allowing for a small change in their shape. All keep that one lattice. Each method's own would change its values. There is no dispersion term, spin–orbit coupling, temperature or zero-point expansion of the lattice.", "lab_check": "For modes of heavier atoms, r²SCAN passed a check against 45 measured lines in semiconductors, with none in an oxide. It found no mode for one. Its harmonic values of the rest were 2.0% off on average and 9% at worst, and its changes between defects in one host were 8% off, with the right sign in 269 of the 270 that were over 3%. HSE06 was about 2% off, and PBEsol and RPBE 3 to 4% too low. Over both H and heavier atoms, 45 isotope shifts were 4.6% off. Most of the measured lines were read in abstracts, reviews and tables, and no mode in a gap of the host's bands was among them.", "known_error": "In 95 defects in oxides, nitrides and other crystals with wide gaps, a cell of about twice this size changed local modes by 0.5% on average and 2.6% at most, but for one that relaxed otherwise. A 2×2×2 k-mesh changed those of about 120 defects by 0.2% on average and 3% at most. Harder PAW files at 950 eV changed 115 defects' modes by 0.5% on average and 7% at most. Moving every atom changed three defects' by at most 0.2%. A mode near a band's edge can count as local in one cell and not in another, and one can be missed if it's weakly localised, above all in a gap, or if it lies mostly on a displaced neighbour. Under 1,000 cm⁻¹ HSE06's values, which come from its forces, are now and then rough. ", "definitions": "A local mode here lies outside the perfect crystal's phonon bands (over 1% above their top, or in a gap and 2.5% clear of them), and has at least 30% of its kinetic energy on the light atoms and their neighbours. The defect's other atoms may have modes of their own, which are given apart, and only where they were calculated and lie over 2% above the bands. The point group is that of the atoms within about 3 Å of the defect, to 0.05 Å. Modes that it makes degenerate are given as one, at their mean, since the cell's shape and its k-points can split them, and can lower the point group too. Wavenumbers are harmonic unless they're called anharmonic, and are for each element's commonest isotope. Whether a mode shows in infrared absorption or Raman scattering isn't calculated. A light atom's force constants and own wavenumbers are with every other atom held, along its three principal axes, and aren't lines of a spectrum. Its quartiles are those of the wavenumbers among which its kinetic energy along that axis is shared once all atoms move. Inside the host's bands these are rough, since they rest mostly on the perfect crystal's force constants, and are no sharp lines. A small v is a vacancy.", "notes": ["In the search this charge was stable over less than 0.15 eV of Fermi levels in HSE06, so it may not occur in equilibrium."], "structure_in_r²SCAN": {"shape": "One N lies between the sites, with 2 O at 1.34 to 1.39 Å and 2 Zr at 2.39 to 2.58 Å. One Ti lies 0.32 Å from a 7-fold site of Zr, with 6 O at 1.83 to 2.27 Å. A 3-fold site of O is empty, 2.10 Å from the N and 2.37 Å from the Ti. Those two atoms are 3.00 Å apart.", "point_group": "C1", "atoms_Å": {"N#1": "0.000 0.000 0.000", "O#2": "-0.130 0.779 1.080", "O#3": "-0.524 -1.248 0.303", "Zr#4": "1.447 0.061 -1.907", "Zr#5": "-2.240 -0.187 1.270", "Ti#6": "1.116 2.660 0.812"}, "largest_force_left_eV/Å": 0.007}, "electrons_in_r²SCAN": {"net_spin_μB": 1, "moments_in_the_atoms'_spheres_μB": {"N#1": 0.5, "O#2": 0.17, "O#3": 0.09}, "least_gap_within_one_spin_at_the_k_point_eV": 2.65, "energies_of_other_net_spins_above_it_unrelaxed_eV": {"3 μB": 3.94}}, "top_of_the_host's_phonon_bands_in_r²SCAN": "806 cm⁻¹, from the force constants of a perfect cell of 144 sites. Those lack the long-range field of the longest longitudinal optical waves, which may lie higher, or in a gap. Without that field a gap among the optical bands can also close, and a mode in it then isn't listed.", "local_modes": [{"r²SCAN_wavenumber_cm⁻¹": 1146, "degeneracy": 1, "lies": "42% above the host's phonon bands", "motion": "It mainly stretches O#2–N#1.", "shares_of_its_kinetic_energy": {"N#1": 0.6, "O#2": 0.31, "O#3": 0.08}, "moves_for_a_longest_of_1": {"N#1": "0.35 -0.06 -0.94", "O#2": "-0.09 0.31 0.59", "O#3": "-0.13 -0.26 0.17"}, "changes_of_bonds_with_those_moves": {"N#1–O#2": 1.49, "N#1–O#3": 0.6, "N#1–Zr#4": -0.97, "N#1–Zr#5": 0.76}, "isotopes_in_r²SCAN": [{"change": "¹⁵N in place of ¹⁴N at N#1", "wavenumber_cm⁻¹": 1123, "shift_cm⁻¹": -23.1}, {"change": "¹⁸O in place of ¹⁶O at O#2", "wavenumber_cm⁻¹": 1127, "shift_cm⁻¹": -19.7}], "by_method_cm⁻¹": {"r²SCAN": 1146, "HSE06": 1222, "PBEsol": 1128, "RPBE": 1113}, "methods'_range_as_%_of_their_mean": 9.5}, {"r²SCAN_wavenumber_cm⁻¹": 908, "degeneracy": 1, "lies": "13% above the host's phonon bands", "motion": "N#1 moves to and fro between O#2 and O#3, lengthening one distance as it shortens the other: an asymmetric stretch.", "shares_of_its_kinetic_energy": {"N#1": 0.61, "O#3": 0.23, "O#2": 0.11}, "moves_for_a_longest_of_1": {"N#1": "0.34 0.94 0.02", "O#2": "-0.06 -0.32 -0.21", "O#3": "-0.19 -0.51 0.18"}, "changes_of_bonds_with_those_moves": {"N#1–O#2": -0.88, "N#1–O#3": 1.54, "N#1–Zr#4": -0.22, "N#1–Zr#5": 0.36}, "isotopes_in_r²SCAN": [{"change": "¹⁵N in place of ¹⁴N at N#1", "wavenumber_cm⁻¹": 890, "shift_cm⁻¹": -18.4}, {"change": "¹⁸O in place of ¹⁶O at O#3", "wavenumber_cm⁻¹": 897, "shift_cm⁻¹": -11.3}], "by_method_cm⁻¹": {"r²SCAN": 908, "HSE06": 1007, "PBEsol": 918, "RPBE": 885}, "methods'_range_as_%_of_their_mean": 13.1}], "light_atoms_in_r²SCAN": [{"atom": "N#1", "neighbours_Å": {"O#2": 1.338, "O#3": 1.387, "Zr#4": 2.394, "Zr#5": 2.582}, "principal_axes": [{"axis": "-0.37 0.00 0.93", "force_constant_eV/Å²": 44.7, "own_wavenumber_cm⁻¹": 931, "quartiles_cm⁻¹": [350, 1150, 1150]}, {"axis": "0.32 0.94 0.13", "force_constant_eV/Å²": 28.1, "own_wavenumber_cm⁻¹": 739, "quartiles_cm⁻¹": [280, 910, 910]}, {"axis": "0.87 -0.34 0.35", "force_constant_eV/Å²": 5.01, "own_wavenumber_cm⁻¹": 312, "quartiles_cm⁻¹": [260, 290, 320]}]}], "bonds_by_method_Å": {"mean from N#1 to O#2 and O#3": {"r²SCAN": 1.362, "HSE06": 1.345, "PBEsol": 1.36, "RPBE": 1.371}}, "host_crystal": {"primitive_cell_Å": ["5.1534 0.0000 -0.0098", "0.0000 5.2249 0.0000", "-0.8617 0.0000 5.2606"], "supercell_matrices": {"72 sites": [[-1, 1, 1], [-1, -1, 1], [1, 0, 2]]}}, "run_times": ["r²SCAN relaxation, force constants and local modes, in VASP, in the small cell (72 atoms): 6,307 s on 16 vCPUs (AMD EPYC).", "HSE06 relaxation and displacements, in VASP, in the small cell (72 atoms): 6,606 s on 32 vCPUs (AMD EPYC).", "PBEsol relaxation and displacements, in VASP, in the small cell (72 atoms): 878 s on 16 vCPUs (Intel Xeon).", "RPBE relaxation and displacements, in VASP, in the small cell (72 atoms): 3,417 s on 16 vCPUs (AMD EPYC).", "r²SCAN single point at another spin, in VASP, in the small cell (72 atoms): 278 s on 16 vCPUs (AMD EPYC)."]}